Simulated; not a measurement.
{"property": "segregation of a dopant, solute or vacancy to a planar fault", "host": "AlN", "host_structure": "zinc-blende", "fault": "intrinsic stacking fault on (1 1 1)", "guest": "interstitial He, neutral", "series": ["Interstitials at the intrinsic stacking fault on (1 1 1) in zinc-blende AlN"], "definition": "A segregation energy is that of the cell with the guest at a site, less that with it at the reference, 11.6 Å from the fault's middle. A negative one means that the fault binds the guest. The record is for this charge alone, which needn't be the stable one.", "method": "r²SCAN in VASP 6.6.1, with plane waves and PAW, in a fixed periodic cell of 264 sites, in which the faults lie 28 Å apart and the guest 10.7 Å from its images. The learned potential PET-MAD, which knows no charge, relaxed 37 starts, in the empty spheres and bonds near the fault and far from it. r²SCAN relaxed every atom from 7 starts, among them the potential's lowest forms, shaken and without symmetry. It took the PAW files N, Al and He, and our own optimiser moved the atoms. Any Bader charges are critic2's, on VASP's grid, and any moments are within the PAW spheres. The plane waves had a cutoff of 520 eV, with Gaussian smearing of 0.01 eV, and energies are taken to zero width. The k-mesh was 2×2×1, shifted off Γ. Each final structure was run with and without spin, unless it had closed shells and a gap of over 0.4 eV, and the lower state kept. HSE06 and PBEsol repeated the main sites as single points on r²SCAN's structures, at 520 and 520 eV. The structures were scaled by 1.002 for PBEsol, which brings the pure host to that functional's own volume. HSE06 began from r²SCAN's spin, at the one k-point (¼, ¼, ¼) and with a coarser grid for the orbitals, and its energies add r²SCAN's change from those to its own mesh and grid. There is no spin–orbit coupling, and no vibration or temperature. Neighbours are listed out to 2.31 Å, or to 1.22 times the nearest one's distance if that is more. The clean fault's and the perfect crystal's values are from smaller cells, with their own meshes and cutoffs.", "known_errors": "No segregation energy has been checked against a measurement. Wider or longer cells moved ten guests' energies by 0.003 eV (3%) on average, and at most by 0.019. A search with about three times the starts, and harder shakes, changed one of 32 cases drawn at random by over 0.01 eV: an interstitial H, by 0.08. None of those guests had a lone pair. Any checks and tests that are quoted were made in another program, our DFT code, on like cells. On 33 cases in semiconductors, the two programs' segregation energies differed on average by 0.005 eV (2%) in r²SCAN and 0.004 (2%) in HSE06, and at most by 0.04 of 1.5 eV.", "segregation_energy_on_the_lowest_site_found_in_the_fault's_own_layers_eV": {"r2SCAN": -0.317, "HSE06": -0.332, "PBEsol": -0.321}, "agreement": "The methods agree on the sign. They span 0.015, or 5% of their mean size.", "sites": [{"height_ang": 1.06, "segregation_energy_eV": {"r2SCAN": -0.309}, "r2SCAN": {"neighbours_ang": "3 Al at 1.976, 3 N at 2.136, 3 N at 2.263", "bader_charge_e": -0.1, "gap_on_a_mesh_that_misses_the_band_edges_eV": 4.22}}, {"height_ang": -1.44, "segregation_energy_eV": {"r2SCAN": -0.317, "HSE06": -0.332, "PBEsol": -0.321}, "r2SCAN": {"neighbours_ang": "3 Al at 1.975, 3 N at 2.138, 3 N at 2.268", "bader_charge_e": -0.1, "gap_on_a_mesh_that_misses_the_band_edges_eV": 4.22}}, {"height_ang": -4.08, "segregation_energy_eV": {"r2SCAN": 0.004}, "r2SCAN": {"neighbours_ang": "1 Al at 1.938, 3 Al at 1.944, 6 N at 2.202", "bader_charge_e": -0.1, "gap_on_a_mesh_that_misses_the_band_edges_eV": 4.21}}, {"height_ang": -11.64, "role": "the reference", "stands_at_eV": 0.0, "r2SCAN": {"neighbours_ang": "1 Al at 1.938, 3 Al at 1.944, 6 N at 2.202", "bader_charge_e": -0.1, "gap_on_a_mesh_that_misses_the_band_edges_eV": 4.2}}, {"height_ang": 13.53, "segregation_energy_eV": {"r2SCAN": 0.0}, "r2SCAN": {"neighbours_ang": "1 Al at 1.936, 3 Al at 1.944, 6 N at 2.202", "bader_charge_e": -0.1, "gap_on_a_mesh_that_misses_the_band_edges_eV": 4.2}}, {"height_ang": -13.54, "segregation_energy_eV": {"r2SCAN": 0.891}, "r2SCAN": {"neighbours_ang": "4 N at 1.956, 6 Al at 2.215", "bader_charge_e": -0.1, "gap_on_a_mesh_that_misses_the_band_edges_eV": 4.2}}], "relaxation_volume_at_the_reference_from_the_cell's_pressure_r2SCAN_ang3": 3.4, "clean_fault_r2SCAN": {"energy_mJ_per_m2": -166, "expansion_along_the_normal_ang": -0.045, "volume_for_each_site_ang3": 10.4}, "perfect_crystal_r2SCAN": {"space_group": "F-43m (216)", "unstrained_cell_to_which_the_indices_refer": {"a_ang": 4.368, "b_ang": 4.368, "c_ang": 4.368, "alpha": 90.0, "beta": 90.0, "gamma": 90.0}, "bulk_modulus_at_fixed_shape_and_sites_GPa": 212, "unstrained_gap_on_its_own_denser_mesh_eV": 3.94}, "structures_r2SCAN": {"about": "The atoms are those nearest the guest, in Å from it, with z along the fault's normal.", "cell_ang": [[9.265, -5.349, 0.0], [0.0, 10.698, 0.0], [0.0, 0.0, 27.693]], "at_a_height_of_-1.44_ang": ["He 0.000 0.000 0.000", "Al -1.576 0.909 -0.765", "Al 1.578 0.909 -0.766", "Al 0.001 -1.823 -0.765", "N -1.564 0.902 1.144", "N 1.565 0.902 1.144", "N 0.001 -1.808 1.144", "N 0.001 1.793 -1.387", "N -1.553 -0.899 -1.386", "N 1.555 -0.899 -1.386", "Al 0.001 1.793 1.763", "Al -1.553 -0.898 1.763", "Al 1.554 -0.898 1.763"], "at_the_reference": ["He 0.000 0.000 0.000", "Al 0.000 0.002 1.938", "Al 0.001 -1.829 -0.655", "Al -1.585 0.916 -0.655", "Al 1.586 0.916 -0.655", "N 0.000 -1.797 1.269", "N 1.557 0.900 1.269", "N -1.557 0.900 1.269", "N -1.555 -0.898 -1.276", "N 0.000 1.797 -1.276", "N 1.556 -0.897 -1.276"]}, "run_times": ["r²SCAN relaxation of the perfect crystal, in VASP (2 atoms): 113 s on 16 vCPUs (Intel Xeon).", "r²SCAN relaxation of a fault, with single points of it and of the perfect crystal, in VASP (22 atoms): 637 s on 32 vCPUs (AMD EPYC).", "a search of a guest's sites and forms on the learned potential PET-MAD (264 atoms): 226 s on 16 vCPUs (AMD EPYC).", "r²SCAN runs of the wide cell without a guest, in VASP, 2 runs (264 atoms): 1,003 to 8,122 s each on 32 vCPUs (AMD EPYC).", "r²SCAN relaxation and single point of a guest at one site, in VASP, 7 runs (265 atoms): 3,019 to 5,685 s each on 32 vCPUs (AMD EPYC, Intel Xeon).", "HSE06 single points on r²SCAN's structures, in VASP, 2 runs (265 atoms): 2,763 to 3,822 s each on 32 vCPUs (AMD EPYC).", "PBEsol search for the perfect crystal's volume, in VASP (2 atoms): 26 s on 16 vCPUs (AMD EPYC).", "PBEsol single points on r²SCAN's structures, in VASP, 2 runs (265 atoms): 409 to 441 s each on 32 vCPUs (AMD EPYC)."]}